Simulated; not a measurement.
{"material": "K2Cu2Te5", "space_group": "Cmcm (63)", "method": "Plane-wave PAW DFT, on a perfect, fully ordered crystal, which may really be disordered, or stable only at another pressure or temperature. The main method, r²SCAN, relaxed it at 0 K within its space group, and searched its primitive cell for a lower electronic or magnetic state.", "no_result": "In r²SCAN it has a gap, of 0.026 eV on its k-mesh, and no Fermi surface was found, so no Hall coefficient was calculated.", "structure_in_r²SCAN": {"conventional_cell": {"lengths_A": [11.4032, 7.825, 12.0833], "angles_deg": [90.0, 90.0, 90.0]}, "primitive_vectors_A": [[5.7016, -3.9125, 0.0], [5.7016, 3.9125, 0.0], [0.0, 0.0, 12.0833]], "fractional_sites": [["K", 0.2028, 0.2028, 0.0], ["K", 0.7972, 0.7972, 0.5], ["K", 0.7972, 0.7972, 0.0], ["K", 0.2028, 0.2028, 0.5], ["Cu", 0.6811, 0.5417, 0.25], ["Cu", 0.3189, 0.4583, 0.75], ["Cu", 0.4583, 0.3189, 0.25], ["Cu", 0.5417, 0.6811, 0.75], ["Te", 0.0373, 0.9627, 0.25], ["Te", 0.9627, 0.0373, 0.75], ["Te", 0.6492, 0.3508, 0.0666], ["Te", 0.3508, 0.6492, 0.5666], ["Te", 0.6492, 0.3508, 0.4334], ["Te", 0.3508, 0.6492, 0.9334], ["Te", 0.4545, 0.9348, 0.25], ["Te", 0.5455, 0.0652, 0.75], ["Te", 0.0652, 0.5455, 0.25], ["Te", 0.9348, 0.4545, 0.75]]}, "run_times": ["r²SCAN relaxation of the crystal, with a search for lower electronic states, in the DFT code (18 atoms): 324 s on 32 vCPUs (AMD EPYC 9755).", "r²SCAN Fermi sheets at 0 K, with their orbits in a magnetic field, in the DFT code (18 atoms): 46 s on 16 vCPUs (AMD EPYC)."]}